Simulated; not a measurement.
{"formula": "Tl6PoO6", "space_group": "R-3", "property": "band gap", "method": {"name": "HSE06, without phonons or spin–orbit coupling, but for the values that name the coupling", "program": "dft", "known_error": "In our tests on 150 semiconductors to which it gave 1 to 4 eV, HSE06 missed the measured gap by 0.3 eV on average, and was up to about 1 eV too narrow in ionic ones."}, "notes": ["HSE06's band edges were sought on its k-mesh, at points where the ground state's bands lie at or near their edges, and where its own levels pointed to a narrower gap. So a place that symmetry doesn't fix is usually taken from those bands, and is only rough.", "The change that spin–orbit coupling makes to the gap is from HSE06 made self-consistent with it.", "Coordinates of k are in the reciprocal axes of the conventional cell.", "The remaining notes are on the crystal's structure and ground state.", "Nearly all the compounds of Po from which the hull is built are copies of like elements' compounds, so a missing competing phase is likelier than usual."], "structure": {"cell": {"a": 9.77, "c": 9.515}, "sites": [["Tl", "18f", 0.053, 0.2368, 0.6685], ["Po", "3a", 0, 0, 0], ["O", "18f", -0.0039, 0.8241, 0.8763]], "relaxed_in": "r²SCAN", "starting_structure": "a guess, made by putting other elements into another crystal's structure, with its cell estimated from like compounds, by learned potentials and a fit to DFT's volumes"}, "values": {"band_gap_eV": 2.09, "gap_type": "indirect", "valence_top_at": "near k = (0, 0.26, 0.57)", "conduction_bottom_at": "near k = (0, 0, 0.62)", "least_direct_gap_eV": 2.16, "least_direct_gap_at": "near k = (0, 0.07, 0.53)", "band_gap_with_spin_orbit_eV": 2.05, "least_direct_gap_with_spin_orbit_eV": 2.13}, "ground_state": {"method": "r²SCAN", "program": "dft", "energy_above_hull_meV_per_atom": 34, "band_gap_eV": 1.54, "band_gap_with_spin_orbit_eV": 1.51, "magnetic_order": "none"}, "notes_on_the_results": {"notes": ["At their nearest, the two edges' k-points lie 0.20 Å⁻¹ apart."]}, "run_times": {"this_property": ["HSE06 single point with band energies, 2 runs (13 atoms): 26 s (3×3×3 k-mesh, bands at 3 k-points) and 49 s (54 k-points, bands at 5 k-points) on 16 vCPUs (AMD EPYC).", "HSE06+SOC single point with band energies (13 atoms, 3×3×3 k-mesh, bands at 3 k-points): 2.2 min on 32 vCPUs (AMD EPYC).", "Together these used 91 vCPU-minutes."]}}